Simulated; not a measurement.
{"material": "Pnma BaI₂(001) on R-3m B₆O(10-11)", "family": "junctions of semiconductors and insulators", "design": {"substrate": "B6O", "film": "BaI2", "fit": 1}, "method": "One abrupt interface between two stoichiometric slabs in vacuum, at 0 K, with the film strained to the substrate. Each crystal was relaxed beforehand in r²SCAN+rVV10 in VASP. The learned potential PET-MAD ranked its faces and endings, and with D3 chose the arrangement, and but for a ferromagnet set the film's thinning and inner displacements and each slab's far face, which DFT holds as they are. r²SCAN+rVV10 in our DFT code (PAW, 480 eV, dipole correction) relaxed up to 6 Å on each side of the interface, and the same atoms of each slab alone, for up to three pairs of endings. The values are those of the pair with the highest work of separation less what its two cuts cost in the potential. Band edges are those of the unstrained bulk crystals in HSE06, plus any spin–orbit shift from r²SCAN in VASP, lined up by the atoms' potentials in each slab's middle, and followed to the interface along any field there.", "check_against_measurements": {"summary": "The valence offsets were compared with published measurements on 103 pairs, whatever face was measured, and the conduction offsets on 40, many of them derived from measured gaps. They were 0.91 and 0.93 eV off (root mean square). Half of the valence offsets were within 0.38 eV, but 19 missed by over 1 eV, and the worst by 3.9 eV. Sorted afterwards, those with a face that is said to be made neutral by a partly filled plane, or with a warning of a field, did no better than predicting no change, and those with a gap of over 6 eV were about 1.2 eV off. The work and the dipole are unchecked. About a fifth of the library was added after this comparison: most of its magnets, ordered alloys and semimetals, every crystal of over 24 atoms, and those with Pr, Nd or a noble gas.", "properties": {"valence offset": {"bar": "missed, with a mean error in a change of 0.92 eV, against a bar of 0.35 and 1.76 for predicting no change", "least_change_taken_as_resolved": "0.95 eV"}, "conduction offset": {"bar": "missed, with a mean error in a change of 0.70 eV, against a bar of 0.35 and 1.42 for predicting no change", "least_change_taken_as_resolved": "0.95 eV"}}}, "warnings": ["Nothing tests whether the two crystals would react, or whether this interface could be grown. Other faces, endings or oxygen contents can give very different values."], "caution": "Some of these results are doubtful; see the notes after them.", "substrate": {"formula": "B6O", "space_group": "R-3m", "lattice_lengths_A": [5.373, 5.373, 12.259], "face": "(10-11)", "cells_in_the_ending": 1, "outer_planes_before_relaxing": "B₂O, B₂ at 0.8 Å, B₄ at 1.6 Å, B₂ at 2.5 Å", "hse06_gap_eV": 2.8, "spin_orbit_coupling_included": false, "bare_ionisation_energy_eV": 6.8, "bare_electron_affinity_eV": 3.99}, "film": {"formula": "BaI2", "space_group": "Pnma", "lattice_lengths_A": [8.895, 5.285, 10.696], "face": "(001)", "cells_in_the_ending": 1, "outer_planes_before_relaxing": "I, Ba at 0.5 Å, I at 1.0 Å, I at 2.5 Å", "hse06_gap_eV": 3.9, "spin_orbit_coupling_included": true, "bare_ionisation_energy_eV": 5.96, "bare_electron_affinity_eV": 2.06}, "fit": "1 cell of BaI₂(001) on 2 of B₆O(10-11), with [010] along [1-210], in 47.0 Å² and 136 atoms; the film is strained by +1.7% and −1.7% in the plane and +0.0% along its normal", "values": {"valence_offset_eV": -0.96, "conduction_offset_eV": 0.13, "work_of_separation_J_per_m2": 0.96, "shortest_distance_across_A": 2.25, "interface_dipole_eV": -1.8, "alignment": "between types I and II, as the two conduction edges are nearly level"}, "standard_errors": {}, "definitions": {"valence_offset_eV": "The film's valence edge less the substrate's.", "conduction_offset_eV": "The film's conduction edge less the substrate's.", "work_of_separation_J_per_m2": "The energy to part the interface into two relaxed slabs, with the film still strained.", "shortest_distance_across_A": "The shortest distance between an atom of the substrate and one of the film.", "interface_dipole_eV": "How far joining raises the film's levels against the substrate's, from where a common vacuum level puts them."}, "search": ["the learned potential PET-MAD, with D3's dispersion, relaxed 32 placings, and has a work of separation of 1.10 J/m² for this one", "B₆O ends, before relaxing and in one cell of its face, in B₂O, B₂ at 0.8 Å, B₄ at 1.6 Å, B₂ at 2.5 Å", "BaI₂ ends, before relaxing and in one cell of its face, in I, Ba at 0.5 Å, I at 1.0 Å, I at 2.5 Å"], "other_endings": [], "bonding": "shortest distance across 2.25 Å (I–B, the film's atom first); contacts within 1.17 times their covalent radii and 0.7 Å of both atoms' shortest: I–B 2.1 per nm² at 2.25 Å, Ba–O 2.1 per nm² at 2.50 Å", "structure": {"cell_A": [[-2.813, 4.577, 0.0], [-7.448, -4.577, 0.0], [0.0, 0.0, 51.2]], "symbols": "O B B B B B B B B B B B B O O B B B B B B B B B B B B O O B B B B B B B B B B B B O O B B B B B B B B B B B B O O B B B B B B B B B B B B O O B B B B B B B B B B B B O O B B B B B B B B B B B B O O B B B B B B B B B B B B O I Ba I I Ba I I Ba I I Ba I I Ba I I Ba I I Ba I I Ba I", "substrate_atoms": 112, "positions_from_the_learned_potential_A": [[-4.48, 0.4, 6.78], [-7.52, -1.47, 7.09], [-1.44, 2.27, 7.08], [-8.98, -0.62, 7.49], [-7.42, -3.16, 7.49], [-6.46, -1.87, 8.38], [-7.4, -0.34, 8.38], [-2.48, 2.68, 8.39], [-1.55, 1.15, 8.39], [-7.47, -3.1, 9.26], [-8.95, -0.69, 9.26], [-7.46, -1.43, 9.78], [-1.53, 2.21, 9.82], [-4.45, 0.42, 10.03], [-6.82, -1.04, 11.07], [-2.27, 1.76, 11.27], [-3.81, 0.81, 11.31], [-3.79, 2.48, 11.84], [-2.31, 0.08, 11.84], [-1.34, 1.28, 12.71], [-2.27, 2.8, 12.71], [-7.1, -3.32, 12.73], [-8.98, -0.26, 12.73], [-2.33, 0.06, 13.6], [-3.81, 2.47, 13.6], [-2.31, 1.73, 14.13], [-3.85, 0.79, 14.17], [-6.75, -1.0, 14.36], [-1.69, 2.12, 15.42], [-4.59, 0.33, 15.62], [-6.13, -0.61, 15.66], [-0.98, 1.06, 16.19], [-2.31, 3.23, 16.19], [-8.79, -0.14, 17.06], [-6.91, -3.2, 17.06], [-7.1, -0.17, 17.08], [-6.17, -1.68, 17.08], [-2.33, 3.22, 17.95], [-1.0, 1.04, 17.95], [-4.63, 0.31, 18.48], [-6.17, -0.64, 18.52], [-1.62, 2.16, 18.71], [-3.99, 0.7, 19.76], [-6.9, -1.09, 19.99], [-8.43, -2.03, 19.99], [-8.41, -0.36, 20.53], [-6.93, -2.76, 20.53], [-5.97, -1.56, 21.44], [-6.9, -0.04, 21.44], [-1.99, 2.99, 21.37], [-1.04, 1.45, 21.37], [-6.93, -2.84, 22.29], [-8.48, -0.32, 22.29], [-7.01, -1.15, 22.82], [-8.44, -2.03, 22.64], [-3.93, 0.74, 23.01], [-9.61, 0.4, 6.78], [-5.2, 3.11, 7.09], [-6.57, 2.27, 7.08], [-3.85, -0.62, 7.49], [-5.1, 1.42, 7.49], [-4.14, 2.71, 8.38], [-2.27, -0.34, 8.38], [-4.8, -1.9, 8.39], [-6.68, 1.15, 8.39], [-5.15, 1.48, 9.26], [-3.82, -0.69, 9.26], [-5.14, 3.15, 9.78], [-3.85, -2.36, 9.82], [-9.58, 0.42, 10.03], [-4.5, 3.54, 11.07], [-7.4, 1.76, 11.27], [-8.94, 0.81, 11.31], [-6.11, -2.1, 11.84], [-7.44, 0.08, 11.84], [-6.47, 1.28, 12.71], [-4.59, -1.78, 12.71], [-4.78, 1.26, 12.73], [-3.85, -0.26, 12.73], [-7.46, 0.06, 13.6], [-6.13, -2.11, 13.6], [-7.44, 1.73, 14.13], [-8.98, 0.79, 14.17], [-4.44, 3.58, 14.36], [-6.82, 2.12, 15.42], [-9.72, 0.33, 15.62], [-3.81, 3.96, 15.66], [-6.11, 1.06, 16.19], [-4.63, -1.35, 16.19], [-3.66, -0.14, 17.06], [-4.59, 1.38, 17.06], [-1.97, -0.17, 17.08], [-3.85, 2.9, 17.08], [-4.65, -1.36, 17.95], [-6.13, 1.04, 17.95], [-9.76, 0.31, 18.48], [-3.85, 3.94, 18.52], [-6.75, 2.16, 18.71], [-6.29, -3.87, 19.76], [-1.79, -1.1, 19.96], [-3.32, -2.04, 20.0], [-3.29, -0.37, 20.52], [-4.63, 1.81, 20.52], [-3.66, 3.02, 21.37], [-1.77, -0.05, 21.37], [-4.29, -1.59, 21.43], [-6.17, 1.47, 21.44], [-4.61, 1.77, 22.28], [-3.32, -0.34, 22.28], [-1.81, -1.11, 22.77], [-3.26, -2.0, 22.73], [-6.24, -3.84, 23.01], [-7.35, 1.78, 44.42], [-7.64, -1.55, 43.53], [-3.21, 1.18, 43.58], [-9.99, 0.16, 41.74], [-2.66, -1.63, 41.46], [-6.03, -0.55, 40.68], [-2.3, 1.74, 39.02], [-9.12, 0.7, 38.47], [-6.16, 2.51, 37.95], [-6.9, -1.09, 36.47], [-3.93, 0.72, 35.95], [-3.3, 4.26, 35.4], [-7.03, 1.97, 33.67], [-7.65, -1.57, 33.12], [-3.18, 1.2, 32.6], [-9.88, 0.23, 31.12], [-2.59, -1.59, 30.59], [-6.03, -0.55, 30.05], [-2.01, 1.91, 28.23], [-9.01, 0.76, 27.82], [-3.38, -2.07, 27.33], [-6.65, -0.93, 25.04], [-3.84, 0.81, 25.5], [-0.8, -0.48, 24.72]], "relaxed_positions_A": [[-4.48, 0.4, 6.78], [-7.52, -1.47, 7.09], [-1.44, 2.27, 7.08], [-8.98, -0.62, 7.49], [-7.42, -3.16, 7.49], [-6.46, -1.87, 8.38], [-7.4, -0.34, 8.38], [-2.48, 2.68, 8.39], [-1.55, 1.15, 8.39], [-7.47, -3.1, 9.26], [-8.95, -0.69, 9.26], [-7.46, -1.43, 9.78], [-1.53, 2.21, 9.82], [-4.45, 0.42, 10.03], [-6.82, -1.04, 11.07], [-2.27, 1.76, 11.27], [-3.81, 0.81, 11.31], [-3.79, 2.48, 11.84], [-2.31, 0.08, 11.84], [-1.34, 1.28, 12.71], [-2.27, 2.8, 12.71], [-7.1, -3.32, 12.73], [-8.98, -0.26, 12.73], [-2.33, 0.06, 13.6], [-3.81, 2.47, 13.6], [-2.31, 1.73, 14.13], [-3.85, 0.79, 14.17], [-6.75, -1.0, 14.36], [-1.69, 2.12, 15.42], [-4.59, 0.33, 15.62], [-6.13, -0.61, 15.66], [-0.98, 1.06, 16.19], [-2.31, 3.23, 16.19], [-8.79, -0.14, 17.06], [-6.91, -3.2, 17.06], [-7.1, -0.17, 17.08], [-6.17, -1.68, 17.08], [-2.33, 3.22, 17.95], [-1.0, 1.04, 17.95], [-4.63, 0.31, 18.48], [-6.17, -0.64, 18.52], [-1.62, 2.16, 18.71], [-3.99, 0.7, 19.75], [-6.89, -1.08, 19.99], [-8.44, -2.04, 19.99], [-8.42, -0.36, 20.53], [-6.93, -2.77, 20.53], [-5.97, -1.56, 21.42], [-6.9, -0.04, 21.42], [-1.97, 3.0, 21.4], [-1.02, 1.47, 21.4], [-6.9, -2.83, 22.3], [-8.46, -0.3, 22.3], [-6.96, -1.12, 22.83], [-8.39, -2.0, 22.66], [-3.93, 0.74, 23.02], [-9.61, 0.4, 6.78], [-5.2, 3.11, 7.09], [-6.57, 2.27, 7.08], [-3.85, -0.62, 7.49], [-5.1, 1.42, 7.49], [-4.14, 2.71, 8.38], [-2.27, -0.34, 8.38], [-4.8, -1.9, 8.39], [-6.68, 1.15, 8.39], [-5.15, 1.48, 9.26], [-3.82, -0.69, 9.26], [-5.14, 3.15, 9.78], [-3.85, -2.36, 9.82], [-9.58, 0.42, 10.03], [-4.5, 3.54, 11.07], [-7.4, 1.76, 11.27], [-8.94, 0.81, 11.31], [-6.11, -2.1, 11.84], [-7.44, 0.08, 11.84], [-6.47, 1.28, 12.71], [-4.59, -1.78, 12.71], [-4.78, 1.26, 12.73], [-3.85, -0.26, 12.73], [-7.46, 0.06, 13.6], [-6.13, -2.11, 13.6], [-7.44, 1.73, 14.13], [-8.98, 0.79, 14.17], [-4.44, 3.58, 14.36], [-6.82, 2.12, 15.42], [-9.72, 0.33, 15.62], [-3.81, 3.96, 15.66], [-6.11, 1.06, 16.19], [-4.63, -1.35, 16.19], [-3.66, -0.14, 17.06], [-4.59, 1.38, 17.06], [-1.97, -0.17, 17.08], [-3.85, 2.9, 17.08], [-4.65, -1.36, 17.95], [-6.13, 1.04, 17.95], [-9.76, 0.31, 18.48], [-3.85, 3.94, 18.52], [-6.75, 2.16, 18.71], [-6.3, -3.87, 19.76], [-1.78, -1.09, 19.97], [-3.32, -2.04, 20.02], [-3.3, -0.36, 20.53], [-4.62, 1.8, 20.53], [-3.65, 3.02, 21.4], [-1.77, -0.04, 21.4], [-4.29, -1.58, 21.45], [-6.16, 1.47, 21.45], [-4.61, 1.77, 22.28], [-3.32, -0.33, 22.28], [-1.87, -1.15, 22.74], [-3.24, -1.99, 22.78], [-6.23, -3.83, 23.0], [-7.16, 1.9, 44.55], [-7.46, -1.44, 43.65], [-3.03, 1.3, 43.71], [-9.8, 0.28, 41.87], [-2.47, -1.51, 41.58], [-5.84, -0.44, 40.8], [-2.12, 1.85, 39.14], [-8.94, 0.81, 38.6], [-5.97, 2.63, 38.07], [-6.71, -0.98, 36.59], [-3.75, 0.84, 36.07], [-3.12, 4.37, 35.52], [-6.84, 2.08, 33.79], [-7.47, -1.45, 33.25], [-2.99, 1.31, 32.73], [-9.7, 0.34, 31.24], [-2.4, -1.47, 30.72], [-5.84, -0.43, 30.17], [-2.01, 1.91, 28.57], [-8.92, 0.82, 27.91], [-3.27, -2.01, 27.41], [-6.45, -0.81, 25.0], [-3.58, 0.95, 25.49], [-0.4, -0.25, 25.25]], "largest_force_eV_per_A": 0.047}, "notes_on_the_results": {"warnings": ["The slab of B₆O carries a field, by which its levels are put 0.20 eV lower at the interface than in its middle. The values are less sure for that.", "Alone, the slab of B₆O has states deep in its gap, as a face that isn't fully reconstructed does. Its bare levels, the dipole and the work may therefore be far from a real surface's.", "The joined cell has next to no gap in r²SCAN, so the offsets depend on how the states there are filled."]}, "run_times": ["structure search with the learned potential PET-MAD and D3 (136 atoms): 425 s on 16 vCPUs (AMD EPYC).", "r²SCAN+rVV10 potentials and edges of a bulk crystal in our DFT code, 2 runs (12 to 14 atoms): 4 to 6 s each on 16 vCPUs (AMD EPYC).", "HSE06 band edges of a bulk crystal in our DFT code, 2 runs (12 to 14 atoms): 8 to 20 s each on 16 vCPUs (AMD EPYC, Intel Xeon).", "r²SCAN+rVV10 relaxation of a slab in our DFT code, 3 runs (24 to 136 atoms): 49 to 734 s each on 16 vCPUs (AMD EPYC, Intel Xeon).", "r²SCAN+rVV10 single point of a slab in our DFT code, 3 runs (24 to 136 atoms): 19 to 136 s each on 16 vCPUs (AMD EPYC)."]}